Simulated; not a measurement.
{"material": "P6₃/mmc NiSb(10-10) on P4/nmm SnO(001)", "family": "metals on semiconductors and insulators", "design": {"substrate": "SnO", "film": "NiSb", "fit": 1}, "method": "One abrupt interface between two stoichiometric slabs in vacuum, at 0 K, with the film strained to the substrate. Indices are on the axes of each space group's standard setting. Each crystal was relaxed beforehand in r²SCAN+rVV10 in VASP. The learned potential PET-MAD ranked its faces and endings, and with D3 chose the arrangement, and but for magnetic metals and some other magnets set the film's thinning and inner displacements and each slab's far face, which DFT holds as they are. r²SCAN+rVV10 in our DFT code (PAW, 480 eV, dipole correction) relaxed up to 6 Å on each side of the interface, and the same atoms of each slab alone, for up to three pairs of endings. The values are those of the pair with the highest work of separation less the cost of its two cuts, which is the potential's less what the bare slabs gain in DFT. Band edges are those of the unstrained bulk crystals in HSE06, plus any spin–orbit shift from r²SCAN in VASP, lined up by the atoms' potentials in each slab's middle, and followed to the interface along any field there.", "check_against_measurements": {"summary": "The barriers were compared with published measurements on 249 pairs, whatever face was measured and with a pair's two barriers related by its measured gap, and were 0.45 eV off for electrons and 0.53 for holes (root mean square), with the largest misses on wide gaps. Their differences between two substrates under one metal beat predicting none, though for electrons only narrowly without the gaps of over 5 eV, but those between two metals on one substrate didn't: they were 0.44 eV off against 0.38, though 70% of those measured at 0.2 eV or more had the right sign. The works were compared with those of 62 pairs, mostly from liquid drops on ceramics or glass and then raised by 28% (the median by which the solid metals' calculated surface energies exceed their liquids' measured surface tensions), and were 0.76 J/m² too high on average, most of all on nitrides, SiC and diamond, and their differences were worse than predicting none (1.04 against 0.54 J/m²). The dipole is unchecked. Where two metals' barriers were calculated to differ by 0.65 eV or more, the measured difference was typically a third of that, so a ranking of metals is the calculation's, and may not hold in real contacts. The 25 electron barriers that were calculated at 0.6 eV or less, with 1.5 eV or more for holes, were 0.5 eV too low on average. About a fifth of the library was added after this comparison: most of its magnets, ordered alloys and semimetals, every crystal of over 24 atoms, and those with Pr, Nd or a noble gas. Eleven electron barriers with those metals, seven of them Cr's, were then 0.77 eV off, or 0.43 without Cr on BN, which was 2.2 eV too low. Three more were stopped unfinished.", "properties": {"electron barrier": {"bar": "missed, with an error in a change of substrate of 0.63 eV, against a bar of 0.40 and 1.31 for predicting no change", "least_change_taken_as_resolved": "0.65 eV"}, "hole barrier": {"bar": "missed, with an error in a change of substrate of 0.80 eV, against a bar of 0.40 and 1.71 for predicting no change", "least_change_taken_as_resolved": "0.8 eV"}}, "failed": {"a barrier's change between two metals on one substrate": "an error of 0.44 eV, against a bar of 0.40 and 0.38 for predicting no change", "work of separation": "an error in a change of 1.04 J/m², against a bar of 0.45 and 0.54 for predicting no change"}}, "known_limit": "Against measurements of liquid metals on crystals with a gap, this method's works of separation did worse than predicting no change. They are those of ideal, clean faces, and can be many times the measured ones, above all on diamond, SiC and nitrides.", "warnings": ["Nothing tests how far the two crystals would react in time, or whether this interface could be grown. Other faces, endings or oxygen contents can give very different values."], "caution": "Some of these results are doubtful; see the notes after them.", "substrate": {"formula": "SnO", "space_group": "P4/nmm", "lattice_lengths_A": [3.797, 3.797, 4.771], "face": "(001)", "cells_in_the_ending": 1, "outer_planes_before_relaxing": "Sn, O₂ at 1.2 Å, Sn at 2.3 Å", "on_the_relaxed_bare_face": "each element's outermost atom lies at a depth of 0.0 Å for Sn and 1.2 Å for O", "hse06_gap_eV": 0.24, "r2scan_rvv10_gap_without_spin_orbit_coupling_eV": -0.01, "spin_orbit_coupling_included": true, "bare_ionisation_energy_eV": 4.37, "bare_electron_affinity_eV": 4.13}, "film": {"formula": "NiSb", "space_group": "P6_3/mmc", "lattice_lengths_A": [3.915, 3.915, 5.102], "face": "(10-10)", "cells_in_the_ending": 1, "outer_planes_before_relaxing": "Sb, Ni₂ at 1.1 Å, Sb at 2.3 Å", "on_the_relaxed_bare_face": "each element's outermost atom lies at a depth of 0.0 Å for Sb and 1.2 Å for Ni", "note": "The lattice lengths are the unstrained crystal's, and the bare levels the strained film's.", "bare_work_function_eV": 4.71}, "fit": "3 cells of NiSb(10-10) on 4 of SnO(001), with [1-210] along [100], in 57.7 Å² and 128 atoms; the film is strained by −0.8% and −3.0% in the plane and +1.9% along its normal", "values": {"electron_barrier_eV": 0.04, "hole_barrier_eV": 0.21, "work_of_separation_J_per_m2": 0.36, "shortest_distance_across_A": 2.63, "interface_dipole_eV": 0.55}, "standard_errors": {"electron_barrier_eV": 0.2, "hole_barrier_eV": 0.2, "interface_dipole_eV": 0.2}, "definitions": {"electron_barrier_eV": "The substrate's conduction edge less the Fermi level.", "hole_barrier_eV": "The Fermi level less the substrate's valence edge.", "work_of_separation_J_per_m2": "The energy to part the interface into two relaxed slabs, with the film still strained.", "shortest_distance_across_A": "The shortest distance between an atom of the substrate and one of the film.", "interface_dipole_eV": "How far joining raises the film's levels against the substrate's, from where a common vacuum level puts them.", "standard_errors": "Rough allowances for tied endings, a field in a slab, charge in r²SCAN's bands or a semimetal's gap on the k-mesh. They aren't statistical, and leave out the method's own error."}, "search": ["the learned potential PET-MAD, with D3's dispersion, relaxed 32 placings, and has a work of separation of 0.40 J/m² for this one", "SnO ends, before relaxing and in one cell of its face, in Sn, O₂ at 1.2 Å, Sn at 2.3 Å", "NiSb ends, before relaxing and in one cell of its face, in Sb, Ni₂ at 1.1 Å, Sb at 2.3 Å"], "other_endings": [], "bonding": "shortest distance across 2.63 Å (Ni–Sn, the film's atom first); contacts within 1.17 times their covalent radii and 0.7 Å of both atoms' shortest: Ni–Sn 1.7 per nm² at 2.63 Å, Sb–Sn 3.5 per nm² at 3.23 Å", "structure": {"cell_A": [[3.797, 0.0, 0.0], [0.0, 15.189, 0.0], [0.0, 0.0, 50.4]], "symbols": "Sn O O Sn Sn O O Sn Sn O O Sn Sn O O Sn Sn O O Sn Sn O O Sn Sn O O Sn Sn O O Sn Sn O O Sn Sn O O Sn Sn O O Sn Sn O O Sn Sn O O Sn Sn O O Sn Sn O O Sn Sn O O Sn Sn O O Sn Sn O O Sn Sn O O Sn Sn O O Sn Sb Ni Ni Sb Sb Ni Ni Sb Sb Ni Ni Sb Sb Ni Ni Sb Sb Ni Ni Sb Sb Ni Ni Sb Sb Ni Ni Sb Sb Ni Ni Sb Sb Ni Ni Sb Sb Ni Ni Sb Sb Ni Ni Sb Sb Ni Ni Sb", "substrate_atoms": 80, "positions_from_the_learned_potential_A": [[3.79, 1.9, 6.98], [3.79, 0.0, 8.14], [1.89, 1.9, 8.14], [1.89, 0.0, 9.3], [0.0, 1.9, 11.89], [0.0, 0.0, 13.04], [1.9, 1.9, 13.04], [1.9, 0.0, 14.19], [0.0, 1.9, 16.66], [0.0, 0.0, 17.81], [1.9, 1.9, 17.81], [1.9, 0.0, 18.96], [0.0, 1.9, 21.43], [0.0, 0.0, 22.58], [1.9, 1.9, 22.58], [1.9, 0.0, 23.73], [0.01, 1.98, 26.68], [0.0, 15.18, 27.58], [1.9, 2.0, 27.85], [1.9, 15.07, 28.8], [3.79, 5.7, 6.98], [3.79, 3.8, 8.14], [1.89, 5.7, 8.14], [1.89, 3.8, 9.3], [0.0, 5.7, 11.89], [0.0, 3.8, 13.04], [1.9, 5.7, 13.04], [1.9, 3.8, 14.19], [0.0, 5.7, 16.66], [0.0, 3.8, 17.81], [1.9, 5.7, 17.81], [1.9, 3.8, 18.96], [0.0, 5.7, 21.43], [0.0, 3.8, 22.58], [1.9, 5.7, 22.58], [1.9, 3.8, 23.73], [0.01, 5.58, 26.53], [0.01, 3.88, 27.98], [1.9, 5.69, 27.73], [1.9, 3.86, 29.01], [3.79, 9.5, 6.98], [3.79, 7.6, 8.14], [1.89, 9.5, 8.14], [1.89, 7.6, 9.3], [0.0, 9.49, 11.89], [0.0, 7.59, 13.04], [1.9, 9.49, 13.04], [1.9, 7.59, 14.19], [0.0, 9.49, 16.66], [0.0, 7.59, 17.81], [1.9, 9.49, 17.81], [1.9, 7.59, 18.96], [0.0, 9.49, 21.43], [0.0, 7.59, 22.58], [1.9, 9.49, 22.58], [1.9, 7.59, 23.73], [0.0, 9.48, 26.07], [0.01, 7.61, 27.32], [1.9, 9.48, 27.19], [1.9, 7.73, 28.48], [3.79, 13.29, 6.98], [3.79, 11.4, 8.14], [1.89, 13.29, 8.14], [1.89, 11.4, 9.3], [0.0, 13.29, 11.89], [0.0, 11.39, 13.04], [1.9, 13.29, 13.04], [1.9, 11.39, 14.19], [0.0, 13.29, 16.66], [0.0, 11.39, 17.81], [1.9, 13.29, 17.81], [1.9, 11.39, 18.96], [0.0, 13.29, 21.43], [0.0, 11.39, 22.58], [1.9, 13.29, 22.58], [1.9, 11.39, 23.73], [0.0, 13.34, 26.31], [0.0, 11.34, 27.28], [1.9, 13.24, 27.46], [1.9, 11.31, 28.44], [1.9, 4.66, 43.42], [3.8, 5.9, 42.19], [3.8, 3.43, 42.19], [1.9, 2.13, 41.19], [0.0, 4.66, 39.98], [1.9, 5.94, 38.85], [1.9, 3.39, 38.85], [3.8, 2.13, 37.67], [1.9, 4.66, 36.59], [3.8, 5.91, 35.41], [3.8, 3.42, 35.37], [1.9, 2.18, 34.27], [0.0, 4.56, 33.0], [1.9, 5.93, 32.07], [1.9, 3.4, 31.59], [0.0, 1.84, 30.86], [1.9, 14.79, 43.42], [3.8, 0.84, 42.19], [3.8, 13.55, 42.19], [1.9, 12.26, 41.19], [0.0, 14.79, 39.98], [1.9, 0.87, 38.85], [1.9, 13.52, 38.85], [3.8, 12.26, 37.67], [1.9, 14.79, 36.59], [3.8, 0.87, 35.43], [3.8, 13.53, 35.45], [1.9, 12.25, 34.3], [3.8, 14.77, 33.17], [1.9, 0.87, 32.18], [1.9, 13.51, 32.09], [3.8, 12.34, 30.86], [1.9, 9.73, 43.42], [3.8, 10.96, 42.19], [3.8, 8.49, 42.19], [1.9, 7.2, 41.19], [0.0, 9.73, 39.98], [1.9, 11.0, 38.85], [1.9, 8.45, 38.85], [3.8, 7.2, 37.67], [1.9, 9.73, 36.59], [3.8, 10.98, 35.42], [3.8, 8.45, 35.41], [1.9, 7.15, 34.29], [3.8, 9.75, 33.1], [1.9, 11.03, 32.07], [1.9, 8.44, 32.12], [0.0, 7.19, 30.91]], "relaxed_positions_A": [[3.79, 1.9, 6.98], [3.79, 0.0, 8.14], [1.89, 1.9, 8.14], [1.89, 0.0, 9.3], [0.0, 1.9, 11.89], [0.0, 0.0, 13.04], [1.9, 1.9, 13.04], [1.9, 0.0, 14.19], [0.0, 1.9, 16.66], [0.0, 0.0, 17.81], [1.9, 1.9, 17.81], [1.9, 0.0, 18.96], [0.0, 1.9, 21.43], [0.0, 0.0, 22.58], [1.9, 1.9, 22.58], [1.9, 0.0, 23.73], [0.0, 2.02, 26.65], [-0.0, 15.21, 27.47], [1.9, 2.03, 27.82], [1.9, 15.09, 28.7], [3.79, 5.7, 6.98], [3.79, 3.8, 8.14], [1.89, 5.7, 8.14], [1.89, 3.8, 9.3], [0.0, 5.7, 11.89], [0.0, 3.8, 13.04], [1.9, 5.7, 13.04], [1.9, 3.8, 14.19], [0.0, 5.7, 16.66], [0.0, 3.8, 17.81], [1.9, 5.7, 17.81], [1.9, 3.8, 18.96], [0.0, 5.7, 21.43], [0.0, 3.8, 22.58], [1.9, 5.7, 22.58], [1.9, 3.8, 23.73], [0.0, 5.6, 26.51], [0.0, 3.9, 27.98], [1.9, 5.7, 27.7], [1.9, 3.91, 29.02], [3.79, 9.5, 6.98], [3.79, 7.6, 8.14], [1.89, 9.5, 8.14], [1.89, 7.6, 9.3], [0.0, 9.49, 11.89], [0.0, 7.59, 13.04], [1.9, 9.49, 13.04], [1.9, 7.59, 14.19], [0.0, 9.49, 16.66], [0.0, 7.59, 17.81], [1.9, 9.49, 17.81], [1.9, 7.59, 18.96], [0.0, 9.49, 21.43], [0.0, 7.59, 22.58], [1.9, 9.49, 22.58], [1.9, 7.59, 23.73], [0.0, 9.49, 26.0], [0.0, 7.63, 27.26], [1.9, 9.51, 27.1], [1.9, 7.78, 28.45], [3.79, 13.29, 6.98], [3.79, 11.4, 8.14], [1.89, 13.29, 8.14], [1.89, 11.4, 9.3], [0.0, 13.29, 11.89], [0.0, 11.39, 13.04], [1.9, 13.29, 13.04], [1.9, 11.39, 14.19], [0.0, 13.29, 16.66], [0.0, 11.39, 17.81], [1.9, 13.29, 17.81], [1.9, 11.39, 18.96], [0.0, 13.29, 21.43], [0.0, 11.39, 22.58], [1.9, 13.29, 22.58], [1.9, 11.39, 23.73], [0.0, 13.38, 26.18], [0.0, 11.38, 27.14], [1.9, 13.28, 27.31], [1.9, 11.36, 28.31], [1.9, 4.64, 43.49], [3.8, 5.87, 42.26], [3.8, 3.4, 42.25], [1.9, 2.11, 41.25], [0.0, 4.64, 40.05], [1.9, 5.91, 38.92], [1.9, 3.36, 38.92], [3.8, 2.11, 37.74], [1.9, 4.64, 36.66], [3.8, 5.89, 35.51], [3.8, 3.4, 35.4], [1.9, 2.16, 34.33], [0.0, 4.51, 33.0], [1.9, 5.9, 32.11], [1.9, 3.35, 31.59], [0.0, 1.78, 30.88], [1.9, 14.76, 43.49], [3.8, 0.81, 42.26], [3.8, 13.52, 42.25], [1.9, 12.23, 41.25], [0.0, 14.76, 40.05], [1.9, 0.85, 38.92], [1.9, 13.49, 38.92], [3.8, 12.23, 37.74], [1.9, 14.76, 36.66], [3.8, 0.85, 35.47], [3.8, 13.51, 35.51], [1.9, 12.22, 34.38], [3.8, 14.72, 33.19], [1.9, 0.86, 32.24], [1.9, 13.46, 32.13], [3.8, 12.25, 30.95], [1.9, 9.7, 43.49], [3.8, 10.94, 42.26], [3.8, 8.46, 42.25], [1.9, 7.17, 41.25], [0.0, 9.7, 40.05], [1.9, 10.97, 38.92], [1.9, 8.43, 38.92], [3.8, 7.17, 37.74], [1.9, 9.7, 36.66], [3.8, 10.95, 35.5], [3.8, 8.41, 35.46], [1.9, 7.09, 34.35], [3.8, 9.7, 33.15], [1.9, 11.0, 32.17], [1.9, 8.4, 32.19], [0.0, 7.15, 30.98]], "largest_force_eV_per_A": 0.046}, "notes_on_the_results": {"warnings": ["r²SCAN all but closes SnO's gap, so its edges are less sure.", "The Fermi level has reached r²SCAN's own conduction band, whose carriers hold it back, so the barriers are less sure. The edges are read just behind the relaxed atoms."]}, "run_times": ["structure search with the learned potential PET-MAD and D3 (128 atoms): 343 s on 16 vCPUs (AMD EPYC).", "r²SCAN+rVV10 potentials and edges of a bulk crystal in our DFT code (4 atoms): 7 s on 16 vCPUs (Intel Xeon).", "HSE06 band edges of a bulk crystal in our DFT code (4 atoms): 8 s on 16 vCPUs (AMD EPYC).", "r²SCAN+rVV10 relaxation of a slab in our DFT code, 3 runs (48 to 128 atoms): 66 to 471 s each on 16 vCPUs (AMD EPYC).", "r²SCAN+rVV10 single point of a slab in our DFT code, 3 runs (48 to 128 atoms): 58 to 289 s each on 16 vCPUs (AMD EPYC)."]}